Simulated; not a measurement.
{"series": "Local modes of Si on a site of Ga paired with another defect, in wurtzite GaN", "what_changes": "the partner, with the pair's charge", "about": "These values are gathered from the members' own records, and the series may have further members that aren't given here. A pair of members is compared in the methods that have both. The methods disagree on it if two put it in opposite orders, each by more than any stated margin, and it's otherwise too close to tell if one is within that margin. Signs are counted likewise. A percentage is null where the mean size is within the margin. Agreement between methods doesn't show that they're right.", "quantities": [{"quantity": "the harmonic wavenumber of the highest local vibrational mode of the defect's light atoms and their neighbours, in cm⁻¹", "methods_and_checks": ["Plane-wave PAW DFT in VASP, by finite displacements, in cells of 64 to 224 sites. Each method relaxes the defect itself, on one fixed lattice. A mode counts as local only outside the host's phonon bands, so a defect with none may still vibrate faster than one whose mode lies in a gap between them. Another method's value is for the mode that is highest in r²SCAN, though it may not be that method's own highest. It's r²SCAN's value times their ratio, which may be from a smaller cell or fewer k-points. A small v is a vacancy. For modes of heavier atoms, r²SCAN passed a check against 45 measured lines in semiconductors, with none in an oxide. It found no mode for one. Its harmonic values of the rest were 2.0% off on average and 9% at worst, and its changes between defects in one host were 8% off, with the right sign in 269 of the 270 that were over 3%. HSE06 was about 2% off, and PBEsol and RPBE 3 to 4% too low."], "members": [{"member": "Si_Ga–v_Ga(-1)", "note": "In r²SCAN it lies 26% above the host's phonon bands. The light atom with the largest share is Si (24%), which is nearest to N at 1.69 Å and N at 1.79 Å.", "r²SCAN": 935.0, "HSE06": 939.0}, {"member": "Si_Ga–v_Ga(-2)", "note": "In r²SCAN it lies 27% above the host's phonon bands. The light atom with the largest share is Si (24%), which is nearest to N at 1.69 Å and N at 1.79 Å.", "r²SCAN": 946.0, "HSE06": 953.0, "PBEsol": 925.0, "RPBE": 933.0}, {"member": "Si_Ga–v_Ga(0)", "note": "In r²SCAN it lies 25% above the host's phonon bands. The light atom with the largest share is Si (24%), which is nearest to N at 1.70 Å and N at 1.80 Å. Its spin is undecided.", "r²SCAN": 926.0, "HSE06": 930.0, "PBEsol": 909.0, "RPBE": 914.0}, {"member": "Li_Ga–Si_Ga(-1)", "note": "In r²SCAN it lies 18% above the host's phonon bands. The light atom with the largest share is Si (23%), which is nearest to N at 1.72 Å and N at 1.79 Å. The defect's other atoms may have a mode that lies higher, and above the bands.", "r²SCAN": 874.0, "HSE06": 876.0, "PBEsol": 853.0, "RPBE": 863.0}, {"member": "Li_Ga–Si_Ga(0)", "note": "In r²SCAN it lies 15% above the host's phonon bands. The light atom with the largest share is Si (23%), which is nearest to N at 1.73 Å and N at 1.79 Å.", "r²SCAN": 855.0}, {"member": "Be_Ga–Si_Ga(0)", "note": "In r²SCAN it lies 9% above the host's phonon bands. The light atom with the largest share is Si (24%), which is nearest to N at 1.76 Å and N at 1.78 Å.", "r²SCAN": 810.0, "HSE06": 817.0, "PBEsol": 785.0, "RPBE": 797.0}, {"member": "Mg_Ga–Si_Ga(0)", "note": "In r²SCAN it lies 13% above the host's phonon bands. The light atom with the largest share is Si (24%), which is nearest to N at 1.74 Å and N at 1.78 Å.", "r²SCAN": 836.0, "HSE06": 842.0, "PBEsol": 818.0, "RPBE": 833.0}, {"member": "Al_Ga–Si_Ga(+1)", "note": "In r²SCAN it lies 5% above the host's phonon bands, but so near them that the longest longitudinal optical waves, which the cell lacks, may reach it. The light atom with the largest share is Si (21%), which is nearest to N at 1.78 Å and N at 1.78 Å.", "r²SCAN": 779.0, "HSE06": 784.0, "PBEsol": 759.0, "RPBE": 776.0}, {"member": "Ca_Ga–Si_Ga(0)", "note": "In r²SCAN it lies 19% above the host's phonon bands. The light atom with the largest share is Si (23%), which is nearest to N at 1.72 Å and N at 1.78 Å.", "r²SCAN": 883.0, "HSE06": 882.0, "PBEsol": 859.0, "RPBE": 876.0}, {"member": "Sc_Ga–Si_Ga(+1)", "note": "In r²SCAN it lies 9% above the host's phonon bands. The light atom with the largest share is Si (20%), which is nearest to N at 1.75 Å and N at 1.77 Å.", "r²SCAN": 813.0, "HSE06": 817.0, "PBEsol": 791.0, "RPBE": 810.0}, {"member": "Mn_Ga–Si_Ga(+1)", "note": "In r²SCAN it lies 8% above the host's phonon bands. The light atom with the largest share is Si (22%), which is nearest to N at 1.75 Å and N at 1.78 Å.", "r²SCAN": 804.0, "HSE06": 809.0, "PBEsol": 780.0, "RPBE": 800.0}, {"member": "Mn_Ga–Si_Ga(0)", "note": "In r²SCAN it lies 12% above the host's phonon bands. The light atom with the largest share is Si (23%), which is nearest to N at 1.74 Å and N at 1.78 Å.", "r²SCAN": 828.0, "HSE06": 832.0, "PBEsol": 803.0, "RPBE": 822.0}, {"member": "Fe_Ga–Si_Ga(+1)", "note": "In r²SCAN it lies 5% above the host's phonon bands, but so near them that the longest longitudinal optical waves, which the cell lacks, may reach it. The light atom with the largest share is Si (22%), which is nearest to N at 1.77 Å and N at 1.78 Å.", "r²SCAN": 783.0, "HSE06": 788.0, "PBEsol": 761.0, "RPBE": 779.0}, {"member": "Fe_Ga–Si_Ga(0)", "note": "In r²SCAN it lies 13% above the host's phonon bands. The light atom with the largest share is Si (25%), which is nearest to N at 1.74 Å and N at 1.79 Å.", "r²SCAN": 836.0, "HSE06": 843.0, "PBEsol": 807.0, "RPBE": 827.0}, {"member": "Si_Ga–Zn_Ga(0)", "note": "In r²SCAN it lies 12% above the host's phonon bands. The light atom with the largest share is Si (24%), which is nearest to N at 1.74 Å and N at 1.78 Å.", "r²SCAN": 829.0, "HSE06": 837.0, "PBEsol": 809.0, "RPBE": 827.0}, {"member": "Cd_Ga–Si_Ga(0)", "note": "In r²SCAN it lies 16% above the host's phonon bands. The light atom with the largest share is Si (24%), which is nearest to N at 1.73 Å and N at 1.78 Å.", "r²SCAN": 862.0, "HSE06": 864.0, "PBEsol": 837.0, "RPBE": 855.0}, {"member": "In_Ga–Si_Ga(+1)", "note": "In r²SCAN it lies 9% above the host's phonon bands. The light atom with the largest share is Si (21%), which is nearest to N at 1.76 Å and N at 1.77 Å.", "r²SCAN": 809.0, "HSE06": 813.0, "PBEsol": 787.0, "RPBE": 806.0}], "agreement": {"margin": 10.0, "all methods": {"on_each_member's_sign": {"agree": 16, "disagree": 0}, "on_each_pair's_order": {"agree": 104, "disagree": 0, "too_close_to_tell": 16}}, "HSE06 against r²SCAN": {"on_each_member's_sign": {"agree": 16, "disagree": 0}, "on_each_pair's_order": {"agree": 105, "disagree": 0, "too_close_to_tell": 15}, "mean_difference": 4.56, "mean_absolute_difference_as_percent_of_the_mean_size": 0.6, "mean_absolute_difference_in_changes_between_members_as_percent_of_their_mean_size": 4.2}, "PBEsol against r²SCAN": {"on_each_member's_sign": {"agree": 15, "disagree": 0}, "on_each_pair's_order": {"agree": 91, "disagree": 0, "too_close_to_tell": 14}, "mean_difference": -22.3, "mean_absolute_difference_as_percent_of_the_mean_size": 2.7, "mean_absolute_difference_in_changes_between_members_as_percent_of_their_mean_size": 6.4}, "RPBE against r²SCAN": {"on_each_member's_sign": {"agree": 15, "disagree": 0}, "on_each_pair's_order": {"agree": 90, "disagree": 0, "too_close_to_tell": 15}, "mean_difference": -6.67, "mean_absolute_difference_as_percent_of_the_mean_size": 0.8, "mean_absolute_difference_in_changes_between_members_as_percent_of_their_mean_size": 8.3}}}]}